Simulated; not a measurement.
{"material": "Fd-3m C(100) on Fm-3m BaO(100)", "family": "junctions of semiconductors and insulators", "design": {"substrate": "BaO", "film": "C", "fit": 1}, "method": "One abrupt interface between two stoichiometric slabs in vacuum, at 0 K, with the film strained to the substrate. Indices are on the axes of each space group's standard setting. Each crystal was relaxed beforehand in r²SCAN+rVV10 in VASP. The learned potential PET-MAD ranked its faces and endings, and with D3 chose the arrangement, and but for magnetic metals and some other magnets set the film's thinning and inner displacements and each slab's far face, which DFT holds as they are. r²SCAN+rVV10 in our DFT code (PAW, 480 eV, dipole correction) relaxed up to 6 Å on each side of the interface, and the same atoms of each slab alone, for up to three pairs of endings. The values are those of the pair with the highest work of separation less the cost of its two cuts, which is the potential's less what the bare slabs gain in DFT. A bare slab of diamond, Si, Ge or SiC is then run again, as a single point, from parallel and opposed spins on its atoms that lack a fourth neighbour. If that lowers it by over 0.02 J/m², the joined cell is run from the same start. The bare slab is also started with 2 µB on any atom that has only two neighbours, and relaxed from that. A cell that spin lowers by over 0.005 J/m², and leaves with a force of over 0.3 eV/Å, is relaxed again with it, and each cell's lowest state counts. That is done for the first pair of endings, and for any other that trails it by less than the first's bare slabs gain plus 0.15 J/m², and their ranking then counts each joined cell's gain too. Band edges are those of the unstrained bulk crystals in HSE06, plus any spin–orbit shift, lined up by the atoms' potentials in each slab's middle, and followed to the interface along any field there. The spin–orbit shifts of BaO are from r²SCAN in VASP.", "check_against_measurements": {"summary": "The valence offsets were compared with published measurements on 103 pairs, whatever face was measured, and the conduction offsets on 40, many of them derived from measured gaps. They were 0.91 and 0.93 eV off (root mean square). Half of the valence offsets were within 0.38 eV, but 19 missed by over 1 eV, and the worst by 3.9 eV. Sorted afterwards, those with a face that is said to be made neutral by a partly filled plane, or with a warning of a field, did no better than predicting no change, and those with a gap of over 6 eV were about 1.2 eV off. The work and the dipole are unchecked. About a fifth of the library was added after this comparison: most of its magnets, ordered alloys and semimetals, every crystal of over 24 atoms, and those with Pr, Nd or a noble gas.", "properties": {"valence offset": {"bar": "missed, with a mean error in a change of 0.92 eV, against a bar of 0.35 and 1.76 for predicting no change", "least_change_taken_as_resolved": "0.95 eV"}, "conduction offset": {"bar": "missed, with a mean error in a change of 0.70 eV, against a bar of 0.35 and 1.42 for predicting no change", "least_change_taken_as_resolved": "0.95 eV"}}}, "known_limit": "Our DFT code often warns that a k-mesh, which is shifted off Γ, lacks the crystal's symmetry. For 107 bulk crystals with that warning, the HSE06 gaps were within 0.1 eV of VASP's. Its effect on the slabs is untested.", "warnings": ["Nothing tests how far the two crystals would react in time, or whether this interface could be grown. Other faces, endings or oxygen contents can give very different values."], "caution": "Some of these results are doubtful; see the notes after them.", "substrate": {"formula": "BaO", "space_group": "Fm-3m", "lattice_lengths_A": [5.516, 5.516, 5.516], "face": "(100)", "cells_in_the_ending": 1, "outer_planes_before_relaxing": "BaO, BaO at 2.8 Å", "on_the_relaxed_bare_face": "each element's outermost atom lies at a depth of 0.0 Å for Ba and 0.1 Å for O", "hse06_gap_eV": 3.23, "r2scan_rvv10_gap_without_spin_orbit_coupling_eV": 2.27, "spin_orbit_coupling_included": true, "bare_ionisation_energy_eV": 4.07, "bare_electron_affinity_eV": 0.84}, "film": {"formula": "C", "space_group": "Fd-3m", "lattice_lengths_A": [3.559, 3.559, 3.559], "face": "(100)", "cells_in_the_ending": 1, "outer_planes_before_relaxing": "C, C at 0.9 Å, C at 1.8 Å, C at 2.7 Å", "note": "The lattice lengths are the unstrained crystal's, and the bare levels the strained film's.", "hse06_gap_eV": 5.3, "r2scan_rvv10_gap_without_spin_orbit_coupling_eV": 4.34, "spin_orbit_coupling_included": false, "bare_ionisation_energy_eV": 6.36, "bare_electron_affinity_eV": 1.05}, "fit": "5 cells of C(100) on 2 of BaO(100), with [031] along [001], in 30.4 Å² and 118 atoms; the film is strained by −2.0% and −2.0% in the plane and +0.5% along its normal", "values": {"valence_offset_eV": null, "conduction_offset_eV": null, "work_of_separation_J_per_m2": null, "shortest_distance_across_A": 1.4, "interface_dipole_eV": null, "alignment": null}, "standard_errors": {}, "definitions": {"valence_offset_eV": "The film's valence edge less the substrate's.", "conduction_offset_eV": "The film's conduction edge less the substrate's.", "work_of_separation_J_per_m2": "The energy to part the interface into two relaxed slabs, with the film still strained.", "shortest_distance_across_A": "The shortest distance between an atom of the substrate and one of the film.", "interface_dipole_eV": "How far joining raises the film's levels against the substrate's, from where a common vacuum level puts them."}, "search": ["BaO ends, before relaxing and in one cell of its face, in BaO, BaO at 2.8 Å", "C ends, before relaxing and in one cell of its face, in C, C at 0.9 Å, C at 1.8 Å, C at 2.7 Å", "the far face of C, away from the interface, is capped with hydrogen, which the count of atoms includes"], "other_endings": [], "bonding": "shortest distance across 1.40 Å (C–O, the film's atom first); contacts within 1.17 times their covalent radii and 0.7 Å of both atoms' shortest: C–O 3.3 per nm² at 1.40 Å, C–Ba 19.7 per nm² at 2.79–3.27 Å", "structure": {"cell_A": [[3.901, 3.901, 0.0], [-3.901, 3.901, 0.0], [0.0, 0.0, 48.0]], "symbols": "Ba O Ba O Ba O Ba O Ba O Ba O Ba O Ba O Ba O Ba O Ba O Ba O Ba O Ba O C C C C C C C C C C C C C C C C H H C C C C C C C C C C C C C C C C H H C C C C C C C C C C C C C C C C H H C C C C C C C C C C C C C C C C H H C C C C C C C C C C C C C C C C H H", "substrate_atoms": 28, "positions_from_the_learned_potential_A": [[-0.0, 3.9, 7.25], [-1.96, 5.84, 7.39], [1.95, 1.95, 9.98], [-0.01, 3.9, 9.93], [-0.0, 3.9, 12.76], [1.95, 1.95, 12.76], [-1.95, 5.85, 15.52], [-0.0, 3.9, 15.52], [0.0, 3.9, 18.28], [1.95, 1.95, 18.28], [-1.93, 5.85, 21.08], [0.04, 3.91, 21.04], [-0.0, 0.05, 24.02], [-1.98, 5.81, 23.51], [-0.0, 7.8, 7.25], [1.95, 5.84, 7.39], [-1.95, 1.95, 9.98], [3.89, 3.9, 9.93], [0.0, 0.0, 12.76], [1.95, 5.85, 12.76], [-1.95, 1.95, 15.52], [0.0, 0.0, 15.52], [0.0, 0.0, 18.28], [1.95, 5.85, 18.28], [1.95, 5.85, 20.91], [-0.01, 0.03, 21.08], [-0.04, 3.79, 24.06], [-2.07, 2.34, 25.02], [-0.04, 0.57, 39.72], [2.65, 4.72, 38.88], [2.26, 3.55, 37.98], [-0.47, 7.07, 37.09], [-0.08, 0.44, 36.2], [2.65, 4.73, 35.31], [2.26, 3.56, 34.41], [-0.47, 7.07, 33.52], [-0.08, 0.44, 32.63], [2.65, 4.73, 31.73], [2.26, 3.56, 30.84], [-0.47, 7.07, 29.95], [-0.06, 0.43, 29.03], [2.71, 4.7, 28.17], [2.24, 3.54, 27.3], [-0.64, 6.58, 26.58], [0.28, 1.53, 39.96], [-0.15, 0.22, 40.75], [-1.6, 3.69, 39.72], [-2.81, 3.94, 38.88], [0.7, 6.67, 37.98], [-2.03, 2.39, 37.09], [-1.64, 3.56, 36.2], [-2.81, 3.95, 35.31], [0.7, 6.68, 34.41], [-2.03, 2.39, 33.52], [-1.64, 3.56, 32.63], [-2.81, 3.95, 31.73], [0.7, 6.68, 30.84], [-2.02, 2.39, 29.94], [-1.65, 3.56, 29.01], [-2.8, 3.93, 28.07], [0.69, 6.58, 27.24], [1.73, 5.81, 26.34], [-1.28, 4.65, 39.96], [-1.71, 3.34, 40.75], [-0.82, 6.03, 39.72], [1.87, 2.38, 38.88], [-2.42, 5.11, 37.98], [-1.25, 4.73, 37.09], [-0.86, 5.9, 36.2], [1.87, 2.39, 35.31], [-2.42, 5.12, 34.41], [-1.25, 4.73, 33.52], [-0.86, 5.9, 32.63], [1.87, 2.39, 31.73], [-2.42, 5.12, 30.84], [-1.26, 4.72, 29.94], [-0.87, 5.9, 29.08], [1.8, 2.42, 28.22], [-2.45, 5.19, 27.2], [-1.09, 5.25, 26.57], [-0.5, 6.99, 39.96], [-0.93, 5.68, 40.75], [1.52, 5.25, 39.72], [0.31, 5.5, 38.88], [-0.08, 4.33, 37.98], [1.09, 3.95, 37.09], [1.48, 5.12, 36.2], [0.31, 5.51, 35.31], [-0.08, 4.34, 34.41], [1.09, 3.95, 33.52], [1.48, 5.12, 32.63], [0.31, 5.51, 31.73], [-0.08, 4.34, 30.84], [1.08, 3.94, 29.96], [1.5, 5.11, 29.08], [0.34, 5.5, 28.26], [-0.05, 4.39, 27.28], [1.2, 4.22, 26.51], [-2.06, 2.31, 39.96], [1.41, 4.9, 40.75], [0.74, 2.91, 39.72], [-0.47, 3.16, 38.88], [-0.86, 1.99, 37.98], [0.31, 1.61, 37.09], [0.7, 2.78, 36.2], [-0.47, 3.17, 35.31], [-0.86, 2.0, 34.41], [0.31, 1.61, 33.52], [0.7, 2.78, 32.63], [-0.47, 3.17, 31.73], [-0.86, 2.0, 30.84], [0.3, 1.6, 29.94], [0.66, 2.79, 29.06], [-0.51, 3.18, 28.1], [-0.85, 1.93, 27.18], [0.32, 1.7, 26.33], [1.06, 3.87, 39.96], [0.63, 2.56, 40.75]], "relaxed_positions_A": [[-0.0, 3.9, 7.25], [-1.96, 5.84, 7.39], [1.95, 1.95, 9.98], [-0.01, 3.9, 9.93], [0.0, 3.9, 12.76], [1.95, 1.95, 12.76], [-1.95, 5.85, 15.52], [0.0, 3.9, 15.52], [0.0, 3.9, 18.28], [1.95, 1.95, 18.28], [-1.95, 5.86, 21.06], [0.09, 3.95, 21.04], [-0.05, 0.1, 24.03], [-1.98, 5.47, 23.48], [-0.0, 7.8, 7.25], [1.95, 5.84, 7.39], [-1.95, 1.95, 9.98], [3.89, 3.9, 9.93], [0.0, 0.0, 12.76], [1.95, 5.85, 12.76], [-1.95, 1.95, 15.52], [0.0, 0.0, 15.52], [0.0, 0.0, 18.28], [1.95, 5.85, 18.28], [1.94, 5.88, 20.94], [-0.12, 0.1, 21.03], [-0.08, 3.84, 24.03], [-2.06, 2.35, 24.99], [0.01, 0.57, 39.71], [2.69, 4.72, 38.87], [2.3, 3.55, 37.97], [-0.43, 7.06, 37.09], [-0.04, 0.43, 36.19], [2.69, 4.72, 35.3], [2.3, 3.55, 34.41], [-0.43, 7.06, 33.52], [-0.04, 0.43, 32.62], [2.69, 4.72, 31.73], [2.3, 3.55, 30.83], [-0.43, 7.07, 29.95], [-0.02, 0.42, 29.03], [2.74, 4.7, 28.16], [2.28, 3.55, 27.28], [-0.6, 6.57, 26.57], [0.32, 1.53, 39.95], [-0.1, 0.22, 40.74], [-1.55, 3.69, 39.71], [-2.77, 3.94, 38.87], [0.74, 6.67, 37.97], [-1.99, 2.38, 37.09], [-1.6, 3.55, 36.19], [-2.77, 3.94, 35.3], [0.74, 6.67, 34.41], [-1.99, 2.38, 33.52], [-1.6, 3.55, 32.62], [-2.77, 3.94, 31.73], [0.74, 6.67, 30.83], [-1.98, 2.39, 29.94], [-1.61, 3.56, 29.0], [-2.76, 3.93, 28.06], [0.74, 6.57, 27.23], [1.76, 5.82, 26.32], [-1.24, 4.65, 39.95], [-1.67, 3.34, 40.74], [-0.77, 6.03, 39.71], [1.91, 2.38, 38.87], [-2.38, 5.11, 37.97], [-1.21, 4.72, 37.09], [-0.82, 5.89, 36.19], [1.91, 2.38, 35.3], [-2.38, 5.11, 34.41], [-1.21, 4.72, 33.52], [-0.82, 5.89, 32.62], [1.91, 2.38, 31.73], [-2.38, 5.11, 30.83], [-1.22, 4.72, 29.93], [-0.83, 5.9, 29.07], [1.85, 2.42, 28.21], [-2.41, 5.18, 27.19], [-1.05, 5.25, 26.58], [-0.46, 6.99, 39.95], [-0.89, 5.68, 40.74], [1.57, 5.25, 39.71], [0.35, 5.5, 38.87], [-0.04, 4.33, 37.97], [1.13, 3.94, 37.09], [1.52, 5.11, 36.19], [0.35, 5.5, 35.3], [-0.04, 4.33, 34.41], [1.13, 3.94, 33.52], [1.52, 5.11, 32.62], [0.35, 5.5, 31.73], [-0.04, 4.33, 30.83], [1.13, 3.94, 29.96], [1.55, 5.1, 29.08], [0.38, 5.5, 28.25], [-0.0, 4.39, 27.26], [1.25, 4.23, 26.46], [-2.02, 2.31, 39.95], [1.46, 4.9, 40.74], [0.79, 2.91, 39.71], [-0.43, 3.16, 38.87], [-0.82, 1.99, 37.97], [0.35, 1.6, 37.09], [0.74, 2.77, 36.19], [-0.43, 3.16, 35.3], [-0.82, 1.99, 34.41], [0.35, 1.6, 33.52], [0.74, 2.77, 32.62], [-0.43, 3.16, 31.73], [-0.82, 1.99, 30.83], [0.35, 1.6, 29.94], [0.7, 2.78, 29.05], [-0.46, 3.19, 28.09], [-0.82, 1.94, 27.17], [0.36, 1.68, 26.33], [1.1, 3.87, 39.95], [0.68, 2.56, 40.74]], "largest_force_eV_per_A": 0.245}, "spins_of_the_dangling_bonds": ["from a start with 2 µB on any atom with only two neighbours, and in our DFT code's spheres, the 5 atoms with dangling bonds on C's joining face keep 0.19 to 0.63 µB, of both signs, when it's bare, and 0.01 to 0.11 µB, of both signs, in the joined cell, which started with parallel spins", "spin on the dangling bonds of its joining face lowers C's bare slab by 0.18 J/m², once it's relaxed again", "starting the dangling bonds with spin lowers the joined cell by 0.01 J/m²"], "notes_on_the_results": {"warnings": ["Alone, the slab of C has states deep in its gap, as a face that isn't fully reconstructed does. Its bare levels, the dipole and the work may therefore be far from a real surface's, and so may the line-up where the crystals hardly bond.", "The joined cell has rearranged, moving an atom of O in BaO by 1.3 Å, and another search could end elsewhere.", "The dangling bonds' spins were started only in the collinear ways that the method names, on structures that were found without them. r²SCAN often favours magnetism too much, and the real face may have none.", "The bare face of C has an atom with only two neighbours. Such an atom's two spins can lie parallel or paired at nearly the same energy, with quite different levels."], "why_null": "Values of work_of_separation_J_per_m2, valence_offset_eV, conduction_offset_eV, interface_dipole_eV and alignment that aren't known to be sound are left out."}, "run_times": ["structure search with the learned potential PET-MAD and D3 (118 atoms): 366 s on 16 vCPUs (Intel Xeon).", "r²SCAN+rVV10 potentials and edges of a bulk crystal in our DFT code, 2 runs (2 atoms): 4 to 7 s each on 16 vCPUs (AMD EPYC).", "HSE06 band edges of a bulk crystal in our DFT code, 2 runs (2 atoms): 4 to 5 s each on 16 vCPUs (AMD EPYC).", "r²SCAN+rVV10 relaxation of a slab in our DFT code, 5 runs (28 to 118 atoms): 21 to 812 s each on 16 vCPUs (AMD EPYC).", "r²SCAN+rVV10 single point of a slab in our DFT code, 3 runs (28 to 118 atoms): 9 to 62 s each on 16 vCPUs (AMD EPYC).", "r²SCAN+rVV10 single point of a slab, from further starts of its spins, in our DFT code, 6 runs (90 to 118 atoms): 31 to 183 s each on 16 vCPUs (AMD EPYC, Intel Xeon).", "r²SCAN+rVV10 relaxation of a slab, from further starts of its spins, in our DFT code, 5 runs (90 atoms): 145 to 1,738 s each on 16 vCPUs (AMD EPYC, Intel Xeon).", "HSE06 band edges of BaO, at listed points and over the zone, in our DFT code (2 atoms): 8 s on 16 vCPUs (AMD EPYC).", "HSE06 band edges of C, at listed points and over the zone, in our DFT code (2 atoms): 6 s on 16 vCPUs (AMD EPYC)."]}